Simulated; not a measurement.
{"film": "amorphous In–Ga–Zn oxide (In:Ga:Zn = 1:1:2)", "defect": "one added O", "series": "Added O atoms in amorphous In–Ga–Zn oxide (In:Ga:Zn = 1:1:2), from site to site", "method": "Plane-wave PAW DFT in our DFT code, at the one k-point (¼, ¼, ¼) and at the film's own fixed lattice. r²SCAN found the structures, with the middle of a smooth cutoff at 330 eV in the searches and then at 540 eV. HSE06, DD-PBE0 and HISS are single points at those structures, at 510 eV. DD-PBE0 has 1/ε∞ = 0.28 of exact exchange, by the film's calculated ε∞, and HISS is a double range-separated hybrid. An even number of electrons was relaxed without spin, and then tested for a lower magnetic state in r²SCAN, but in the hybrids only at a peroxide's saddles with a narrow gap. \"HSE06, relaxed\" is no single point, but has each structure converged again in HSE06. At each charge DFT relaxed starting structures about the site. Where a first round of those gave a form of the wanted sort, with an even number of electrons, a learned potential proposed more. The lowest form of that sort was taken, which needn't be the lowest in the cell. Where hops were searched, it then settled, step by step, into any lower minimum that it reaches with its charge kept, either over less than 0.2 eV or, if that minimum is no hop away, by a way no higher than its lowest hop. The film wasn't annealed about it. At −2 the added O is an oxide ion like the rest, and is taken to be the one that is left over when all O are matched to the perfect film's sites by the least movement. At 0 two O are bonded, as a peroxide. The first starts lay within about 3.5 Å of the chosen O, and were followed wherever they relaxed to. The charge −1, which has one hole within 4.2 Å of the added O, was searched from their forms. A single hole counts as trapped if two atoms have at least 0.45 of its spin in r²SCAN, by Hirshfeld's moments. r²SCAN tends to spread a hole, and to distort the film too little about it. It may find none where a hybrid would, and the hybrids' single points may bind one too weakly. That, or a missed form, would make the correlation energy U too low. So a hole was also relaxed in HSE06 directly, with the metals pushed back from one O near the defect, and the spin set there. It began from r²SCAN's lowest minimum, or from the form with no hole, and r²SCAN's starts may include its result. In \"HSE06, relaxed\", levels and comparisons between sites take the lower of the two forms, unless that hole went over 4.2 Å away. Where it's over 0.1 eV the lower, those comparisons leave out the other methods' values that involve this charge, as a film's means always do. They leave out those values in every method where HSE06's hole didn't stay at the defect, and r²SCAN's lies over 0.2 eV above one that spread or went elsewhere. A hop moves the defect by over 1.5 Å, or changes which anions are bonded to each other. It keeps its charge all the way, and in r²SCAN has a barrier back of at least 0.15 eV. Ways on which the charge leaves for a band weren't aimed at, and don't count. An oxide ion often moves by pushing on the next, so any O within 3 Å of it may make that move. But where the spare's own place moves no more than 1.5 Å, it's called a rearrangement, and isn't ranked among the ion's hops. A peroxide's paths were searched without spin, so a lower one on which its two holes part would be missed. A hop's barrier is r²SCAN's highest saddle over the start, with no zero-point energy or correction for images. Where it has several, those within 0.1 eV of that one were tested too, and some lower ones, as where its prefactor is large. So was every saddle at which a peroxide's bond is over 1.6 Å long, or shared with a third O, as the hybrids raise those. Its rate adds the waiting time over any of them that lengthens the wait by a quarter or more in some method. An untested one may still be the slowest. A rate is along that one way, and counts no time in any minimum but the start. A hop's end may fall further. A single hop may be undone, so these aren't the activation energies of diffusion. Climbing-image nudged elastic bands (NEBs) ran towards the likeliest neighbouring minima. A saddle was sought at each hump, and any that converged was relaxed down both sides, until saddles, or NEBs with no hump, joined the two ends, or a few rounds had run. The lowest hops found are given, with each sort of end in turn. Rates are from harmonic transition-state theory with quantum modes and no thermal expansion, times Skodje and Truhlar's tunnelling factor for a parabolic barrier. A prefactor is one saddle's rate divided by exp(−barrier/kT), so it includes the zero-point energy, which the barrier leaves out. Every method's rate has r²SCAN's prefactor, in which any other mode within 15 cm⁻¹ of zero counts as 15. The modes are the whole cell's, at the lower cutoff. Structures and charges are r²SCAN's. A way that was still unjoined after a few rounds of NEBs was dropped, unless those put it under every joined hop, in which case more were run. In, Ga and Zn count as bonded to O, F or N within 2.65, 2.35 and 2.5 Å, and to Cl within 0.35 more. Two anions are bonded within 2.1 Å, or 2.3 with Cl. A metal's count of O leaves out an added O₂. Its bond to O is broken or made if it passes that length by 0.15 Å on both sides.", "film's_making": "The film is modelled by 8 cubic, periodic and stoichiometric cells of 162 atoms, with no surface and no hydrogen of their own. A learned potential cooled each from a melt, at 30 K/ps from 1,900 to 700 K, at no pressure. Most compositions were cooled more slowly, but those like this one then tend to crystallise. r²SCAN relaxed the cells to zero pressure, though a cube keeps a shear stress of about 1 GPa, and aged them: it put a vacancy (neutral, and +2) or a proton at each O, or a hydride beside each metal atom, relaxed, undid that and relaxed again, and kept any form that was over 0.04 eV lower with no O–O or metal–metal bond. A wider search can still find lower ones. A sputtered or ALD film isn't made so, and its structure may differ.", "known_errors": "At 14 sites of seven such defects in two compositions, r²SCAN's search was repeated with about twice the starts and paths. Two, of F and Cl in an O's place, found lower starts and hadn't ended. Of the others' 14 lowest barriers, eight stayed within 0.05 eV, and six fell, by 3 to 23%, so a lower hop is often missed. Converged again in cells four times as large, in r²SCAN at the lower cutoff, 13 barriers moved by 0.06 eV (root mean square; 4% of their mean), and one of them by about 20%. Another, which moves 26 atoms, didn't converge there. At the same structures, 94 r²SCAN barriers, none of them O₂'s, differed in VASP by 0.05 eV (root mean square; 4% of their mean), and the oxide ion's by 9%. Against the RPA at the same structures, 131 barriers of F, Cl, N₂ and the oxide ion differed by 8% in r²SCAN, 4% in HSE06, 5% in DD-PBE0 and 14% in HISS (root mean squares, over their mean of 1.3 eV). But 31 of a peroxide were on average 5% under the RPA's in r²SCAN, and 28% over it in HSE06, 33% in DD-PBE0 and 55% in HISS. These defects' prefactors weren't tested, and nor was the harmonic approximation.", "lab_check": "We know of no measured barrier or rate that is surely this defect's, so these values are unchecked.", "cell": {"atoms": "In18 Ga18 Zn36 O90", "side_Å": 12.8, "film's_density_g/cm³": 5.67}, "site": "cell 6, site 116, an O that was chosen at random, apart from its cell's others", "charges": [{"charge": "−2", "start": {"it_is": "an oxide ion", "its_anions": [{"atom": "O", "its_metals_(and_how_many_O_each_has)": "Zn at 1.97 Å (4 O), Zn at 2.02 Å (4 O), Zn at 2.03 Å (4 O), In at 2.23 Å (6 O)", "Bader_charge_e": -1.31}]}, "other_charges'_lowest_forms,_with_electrons_at_the_conduction_edge": {"0": {"away_Å": 5.7, "over_this_start,_with_that_move_but_no_barrier_eV": {"r²SCAN": 1.54, "HSE06": 1.87, "DD-PBE0": 2.71, "HISS": 2.73, "HSE06, relaxed": 1.92}}, "−1": {"away_Å": 0.3, "over_this_start,_with_that_move_but_no_barrier_eV": {"r²SCAN": 0.81, "HSE06": 1.18, "DD-PBE0": 1.6, "HISS": 1.57, "HSE06, relaxed": 1.2}}}, "search": "22 relaxations at neighbouring places, 27 NEBs and 22 saddles, some of which may be the same", "hops": [{"hop": "the spare oxide ion moves on", "the_spare's_place_moves,_whichever_O_takes_it,_by_Å": 7.33, "saddles_on_the_way": 4, "film's_change": {"furthest_move": "O by 3.18 Å", "move_over_0.5_Å": "11 O, 4 Zn and 1 In", "bonds_broken": "3 In–O, 1 Ga–O and 6 Zn–O", "bonds_made": "3 In–O, 3 Ga–O and 6 Zn–O"}, "saddle": {"its_unstable_mode_moves_most": "O", "moving_O's_metals": "Ga at 1.85 Å (4 O), In at 2.20 Å (6 O)", "atoms_within_3.5_Å_of_the_moving_O_xyz": "O 0.00 0.00 0.00; Ga -0.90 0.38 -1.57; In 1.90 -0.39 -1.05; In 1.19 2.18 0.98; O 0.34 -0.60 -2.59; Ga -1.65 -1.80 1.19; O 1.63 1.90 -1.08; O -2.44 -0.08 1.28; Zn -1.38 1.16 2.29; O -0.05 -2.75 0.97; O 0.43 1.01 2.85; O -0.91 2.78 1.00; O -1.08 2.20 -2.10; O 2.95 -1.46 0.66; O -2.44 -0.29 -2.37", "imaginary_wavenumber_cm⁻¹": 80}, "end": {"it_is": "an oxide ion", "its_anions": [{"atom": "O", "its_metals_(and_how_many_O_each_has)": "Ga at 1.87 Å (4 O), Ga at 1.93 Å (5 O), In at 2.53 Å (6 O)", "Bader_charge_e": -1.31}]}, "end_over_the_start_eV": {"r²SCAN": 0.02, "HSE06": 0.13, "DD-PBE0": 0.18, "HISS": 0.38, "HSE06, relaxed": 0.13}, "barrier_eV": {"r²SCAN": 0.96, "HSE06": 1.07, "DD-PBE0": 1.11, "HISS": 1.26, "HSE06, relaxed": 1.07}, "barrier's_range_across_methods": {"eV": 0.29, "percent_of_their_mean": 27}, "zero-point_change_eV": -0.04, "rates": {"100 °C": {"prefactor_THz": 86.0, "log10_of_the_rate_per_second": {"r²SCAN": 0.9, "HSE06": -0.5, "DD-PBE0": -1.1, "HISS": -3.0, "HSE06, relaxed": -0.6}, "range_in_decades": 3.9}, "250 °C": {"prefactor_THz": 77.0, "log10_of_the_rate_per_second": {"r²SCAN": 4.6, "HSE06": 3.6, "DD-PBE0": 3.2, "HISS": 1.8, "HSE06, relaxed": 3.5}, "range_in_decades": 2.8}, "400 °C": {"prefactor_THz": 73.0, "log10_of_the_rate_per_second": {"r²SCAN": 6.6, "HSE06": 5.8, "DD-PBE0": 5.6, "HISS": 4.5, "HSE06, relaxed": 5.8}, "range_in_decades": 2.2}}, "notes": ["Much of the cell rearranges on the way, so its barrier and prefactor may depend strongly on the cell's size."]}, {"hop": "the spare oxide ion moves on", "the_spare's_place_moves,_whichever_O_takes_it,_by_Å": 6.78, "saddles_on_the_way": 6, "film's_change": {"furthest_move": "O by 3.36 Å", "move_over_0.5_Å": "6 O and 4 Zn", "bonds_broken": "2 In–O and 7 Zn–O", "bonds_made": "2 In–O, 1 Ga–O and 7 Zn–O"}, "saddle": {"its_unstable_mode_moves_most": "O", "moving_O's_metals": "Ga at 1.79 Å (4 O), Ga at 1.92 Å (5 O), In at 2.14 Å (6 O)", "atoms_within_3.5_Å_of_the_moving_O_xyz": "O 0.00 0.00 0.00; Ga -0.06 -1.40 -1.10; Ga -0.80 1.65 0.56; In 1.76 0.54 1.09; O -2.50 0.84 -0.17; O 0.09 1.38 2.25; O 1.03 2.43 0.15; O 2.41 -1.34 0.37; O 1.24 -1.22 -2.44; O -1.71 -1.75 -1.83; O 0.09 -3.07 -0.29; Zn 0.25 -2.79 1.59; O -0.27 -1.43 2.92", "imaginary_wavenumber_cm⁻¹": 51}, "end": {"it_is": "an oxide ion", "its_anions": [{"atom": "O", "its_metals_(and_how_many_O_each_has)": "Ga at 1.83 Å (4 O), Ga at 2.09 Å (5 O), Zn at 2.25 Å (5 O), In at 2.29 Å (6 O)", "Bader_charge_e": -1.3}]}, "end_over_the_start_eV": {"r²SCAN": 0.49, "HSE06": 0.46, "DD-PBE0": 0.47, "HISS": 0.5, "HSE06, relaxed": 0.47}, "barrier_eV": {"r²SCAN": 0.99, "HSE06": 0.91, "DD-PBE0": 0.91, "HISS": 0.93, "HSE06, relaxed": 0.91}, "barrier's_range_across_methods": {"eV": 0.08, "percent_of_their_mean": 9}, "zero-point_change_eV": -0.01, "other_saddles_that_slow_it": [{"over_r²SCAN's_highest_eV": {"r²SCAN": -0.06, "HSE06": 0.01, "DD-PBE0": 0.02, "HISS": 0.06}, "imaginary_wavenumber_cm⁻¹": 107, "zero-point_change_eV": -0.03, "prefactor_THz": {"100 °C": 22.0, "250 °C": 21.0, "400 °C": 21.0}}], "rates": {"100 °C": {"prefactor_THz": 8.2, "log10_of_the_rate_per_second": {"r²SCAN": -0.4, "HSE06": 0.5, "DD-PBE0": 0.4, "HISS": -0.2, "HSE06, relaxed": 0.4}, "range_in_decades": 1.0}, "250 °C": {"prefactor_THz": 8.4, "log10_of_the_rate_per_second": {"r²SCAN": 3.4, "HSE06": 4.0, "DD-PBE0": 3.9, "HISS": 3.6, "HSE06, relaxed": 3.9}, "range_in_decades": 0.7}, "400 °C": {"prefactor_THz": 8.6, "log10_of_the_rate_per_second": {"r²SCAN": 5.5, "HSE06": 6.0, "DD-PBE0": 5.9, "HISS": 5.6, "HSE06, relaxed": 5.9}, "range_in_decades": 0.5}}, "notes": ["Its rates count the other saddle given too, while the barrier and the prefactor beside them are those of r²SCAN's highest alone. A height over it is from single points at both saddles, as the search left them, with spin tested only at a narrow gap. Relaxed HSE06 takes HSE06's."]}], "barriers_of_the_other_hops_that_were_found,_in_r²SCAN_at_the_lower_cutoff_eV": [1.04, 1.15, 1.58], "notes": ["In r²SCAN, another charge's lowest form lies under the top of every hop that was found, so it may sooner change its charge. Doing so in place may take more."]}, {"charge": "0", "start": {"it_is": "a peroxide ion", "bonds": ["O–O at 1.479 Å"], "its_anions": [{"atom": "O", "its_metals_(and_how_many_O_each_has)": "Ga at 1.93 Å (5 O), In at 2.19 Å (6 O)", "Bader_charge_e": -0.72}, {"atom": "O", "its_metals_(and_how_many_O_each_has)": "In at 2.07 Å (5 O), Zn at 2.20 Å (5 O)", "Bader_charge_e": -0.68}]}, "other_charges'_lowest_forms,_with_electrons_at_the_conduction_edge": {"−1": {"away_Å": 5.7, "over_this_start,_with_that_move_but_no_barrier_eV": {"r²SCAN": -0.73, "HSE06": -0.69, "DD-PBE0": -1.12, "HISS": -1.16, "HSE06, relaxed": -0.72}}, "−2": {"away_Å": 5.7, "over_this_start,_with_that_move_but_no_barrier_eV": {"r²SCAN": -1.54, "HSE06": -1.87, "DD-PBE0": -2.71, "HISS": -2.73, "HSE06, relaxed": -1.92}}}, "search": "36 relaxations at neighbouring places, 19 NEBs and 23 saddles, some of which may be the same", "hops": [{"hop": "the O–O bond passes to another pair of O", "saddles_on_the_way": 2, "film's_change": {"furthest_move": "O by 1.81 Å", "move_over_0.5_Å": "5 O, 3 Zn, 1 In and 1 Ga", "bonds_broken": "2 In–O, 1 Ga–O and 5 Zn–O", "bonds_made": "1 In–O and 4 Zn–O"}, "saddle": {"its_unstable_mode_moves_most": "O", "bonds": ["O–O at 1.876 Å"], "its_anions": [{"atom": "O", "its_metals_(and_how_many_O_each_has)": "Ga at 1.95 Å (4 O), Zn at 2.00 Å (4 O), In at 2.30 Å (7 O)", "Bader_charge_e": -0.96}, {"atom": "O", "its_metals_(and_how_many_O_each_has)": "Zn at 2.08 Å (4 O), In at 2.14 Å (5 O), In at 2.44 Å (7 O)", "Bader_charge_e": -0.66}], "moving_O's_metals": "Zn at 2.08 Å (4 O), In at 2.14 Å (5 O), In at 2.44 Å (7 O)", "atoms_within_3.5_Å_of_the_moving_O_xyz": "O 0.00 0.00 0.00; O 1.26 0.77 1.15; Zn -0.02 2.05 0.30; O -1.84 -0.69 -0.79; In 0.71 -0.56 -1.94; In 0.18 -0.94 2.24; O -0.57 -2.52 1.06; O -1.93 2.19 0.09; O -1.87 -0.22 2.23; O 2.17 -2.06 -0.73; Ga -1.74 -2.52 -0.43; O -0.65 0.99 -2.88; In -3.20 0.45 0.63; O 2.45 0.48 -2.15; O 0.82 3.16 -1.04; Zn -1.79 2.37 -1.84", "imaginary_wavenumber_cm⁻¹": 280}, "end": {"it_is": "a peroxide ion", "bonds": ["O–O at 1.470 Å"], "its_anions": [{"atom": "O", "its_metals_(and_how_many_O_each_has)": "Ga at 1.92 Å (4 O), Zn at 1.99 Å (4 O)", "Bader_charge_e": -0.72}, {"atom": "O", "its_metals_(and_how_many_O_each_has)": "In at 2.15 Å (6 O), In at 2.35 Å (6 O)", "Bader_charge_e": -0.66}]}, "end_over_the_start_eV": {"r²SCAN": 0.3, "HSE06": 0.37, "DD-PBE0": 0.41, "HISS": 0.49, "HSE06, relaxed": 0.37}, "barrier_eV": {"r²SCAN": 1.06, "HSE06": 1.58, "DD-PBE0": 1.68, "HISS": 1.99, "HSE06, relaxed": 1.59}, "barrier's_range_across_methods": {"eV": 0.93, "percent_of_their_mean": 59}, "zero-point_change_eV": -0.08, "rates": {"100 °C": {"prefactor_THz": 1000.0, "log10_of_the_rate_per_second": {"r²SCAN": 0.6, "HSE06": -6.4, "DD-PBE0": -7.7, "HISS": -11.9, "HSE06, relaxed": -6.4}, "range_in_decades": 12.5}, "250 °C": {"prefactor_THz": 730.0, "log10_of_the_rate_per_second": {"r²SCAN": 4.6, "HSE06": -0.4, "DD-PBE0": -1.3, "HISS": -4.3, "HSE06, relaxed": -0.4}, "range_in_decades": 8.9}, "400 °C": {"prefactor_THz": 640.0, "log10_of_the_rate_per_second": {"r²SCAN": 6.8, "HSE06": 3.0, "DD-PBE0": 2.2, "HISS": -0.1, "HSE06, relaxed": 2.9}, "range_in_decades": 6.9}}}], "barriers_of_the_other_hops_that_were_found,_in_r²SCAN_at_the_lower_cutoff_eV": [1.18, 1.47, 1.58, 2.07], "notes": ["In r²SCAN, HSE06, DD-PBE0, HISS and relaxed HSE06, another charge's lowest form lies under the top of every hop that was found, so it may sooner change its charge in a film that has free electrons. Doing so in place may take more."]}], "note_on_the_runs": "A run of rough relaxations has up to four, with the time of all and the steps of the longest.", "run_times": ["rough r²SCAN relaxations of a search, in our DFT code, 15 runs (163 atoms): 339 to 2,203 s each on 4 vCPUs (AMD EPYC, Intel Xeon).", "rough r²SCAN bands, with their saddles and descents, in our DFT code, 46 runs (163 atoms): 182 to 6,170 s each on 4 vCPUs (AMD EPYC, Intel Xeon).", "r²SCAN saddle search and single point, in our DFT code, 3 runs (163 atoms): 218 to 399 s each on 8 vCPUs (AMD EPYC).", "single points in HSE06, DD-PBE0, HISS, with the search for lower states, in our DFT code, 3 runs (163 atoms): 782 to 2,108 s each on 16 vCPUs (AMD EPYC, Intel Xeon).", "HSE06 saddle search and single point, in our DFT code, 2 runs (163 atoms): 817 to 1,939 s each on 16 vCPUs (AMD EPYC, Intel Xeon).", "r²SCAN relaxation and single point, in our DFT code, 3 runs (163 atoms): 246 to 497 s each on 8 vCPUs (AMD EPYC, Intel Xeon).", "single points in HSE06, DD-PBE0, HISS, with the search for lower states, in our DFT code, 3 runs (163 atoms): 40 to 43 s each on one H100.", "HSE06 relaxation and single point, in our DFT code, 2 runs (163 atoms): 526 to 540 s each on 16 vCPUs (Intel Xeon).", "the whole cell's rough r²SCAN force constants, by finite differences, in our DFT code, 5 runs (163 atoms): 10,590 to 18,293 s each on 4 vCPUs (AMD EPYC, Intel Xeon).", "HSE06 relaxation and single point, in our DFT code (163 atoms): 23 s on one H100.", "HSE06 saddle search and single point, in our DFT code (163 atoms): 28 s on one H100.", "the whole cell's rough r²SCAN force constants, by finite differences, in our DFT code, 2 runs (163 atoms): 165 to 179 s each on one H100.", "single points in r²SCAN, HSE06, DD-PBE0, HISS, with the search for lower states, in our DFT code, 4 runs (163 atoms): 42 to 51 s each on one H100."]}